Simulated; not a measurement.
{"property": "how strain changes a point defect's energies", "host": "wurtzite AlN", "formula": "AlN", "defect": "Li on a site of Al paired with Mg on a site of Al", "symbol": "Li_Al–Mg_Al", "method": "Plane-wave PAW DFT, in a supercell of 300 sites with one k-point at Γ, Gaussian smearing of 0.01 eV and no symmetry, at 0 K and without vibrations, dispersion or spin–orbit coupling. Each charge starts from its own lowest site, structure and spin, which a search of many sites, rebonded shapes and random moves had found in r²SCAN and HSE06, without strain and with an older build. HSE06 relaxed the atoms to 0.005 eV/Å without strain, and to 0.01 at each strain of the series. DD-r²SCAN and r²SCAN each moved the atoms again, without strain. Each method has its own lattice and elastic constants, and its cutoff's middle is 510 eV in HSE06, 570 eV in DD-r²SCAN and 570 eV in r²SCAN. DD-r²SCAN is a dielectric-dependent global hybrid on r²SCAN, whose 23.6% of exact exchange is the inverse of r²SCAN's optical permittivity. G₀W₀ gives only the slope of the host's gap, on r²SCAN's orbitals and lattice and among 6×6×2 k-points, and warned that its gap or screening isn't converged. Each relaxed cell was searched for lower electronic states, with an open shell's net spin held. A strained one starts from the unstrained structure and magnetic order, so another form may come lower under strain. Dipoles come from the stress less the perfect supercell's, averaged over the defect's own symmetry. Charged formation energies have Kumagai and Oba's correction, with r²SCAN's static permittivity and its slope in the strain. Their dipoles take the band edge's own slope, in place of the program's estimated offset.", "known_error": "Against measurements, and as a share of their mean size, HSE06 missed the volumes of 12 dopants in Si, Ge, GaAs and diamond by 20% on average, the pressure shifts of 16 levels in Si, Ge, GaAs and InP by 19%, and the traceless dipoles of 6 defects in Si and diamond by 26%, with every clear sign right. Most of those levels' shifts are largely the band's own. No other host was checked, and so no oxide or nitride.", "definitions": "Strain and stress are positive in tension. The conventional cell's a lies along x and its b in the plane of x and y, and tensors are listed as xx, yy, zz, yz, xz and xy. The elastic dipole is minus the formation energy's slope in the strain, with the atoms' chemical potentials fixed. The relaxation volume is that energy's slope in the pressure, where 1 Å³ is 6.24 meV/GPa. It's the crystal's change of volume at a fixed number of sites. An atom's listed neighbours are only its nearest, and may leave out bonds that are over about a tenth longer. A charged defect's values depend on where its electrons go, and have the Fermi level tied to the valence band's top unless they name the conduction band. Where a strain splits either edge, dipoles and slopes take its mean, while the series takes the highest valence state and the lowest conduction one. Under biaxial strain the crystal is a film on the named plane with a free face, and under uniaxial stress a bar along the named direction with free sides, both by linear elasticity. Slopes are for the printed orientation under each equivalent plane or direction. The series takes at each sign the one that lowers the energy most, as if the defect could turn. Each charge is oriented and turned by itself, so the difference of two charges' printed slopes needn't be a level's. The values hold only for the printed form and its copies under the host's symmetry. Any form on an unlike site or along an unlike bond (basal instead of along c, or the reverse) wasn't strained, though it can lie close in energy and have slopes of the other sign.", "notes": ["At the charge 0: Another spin lay close in the search, so the spin is uncertain.", "At the charge -2: In the search this pair lay above its separated parts at every Fermi level, so it isn't bound, and would last only while they can't move.", "By the search it can also take the charge -3 and +1, at which it wasn't strained."], "host_crystal": {"space_group": "P6_3mc", "a_b_c_Å": {"HSE06": [3.105, 3.105, 4.968], "DD-r²SCAN": [3.094, 3.094, 4.951], "r²SCAN": [3.107, 3.107, 4.979]}, "volume_per_atom_Å3": {"HSE06": 10.37, "DD-r²SCAN": 10.26, "r²SCAN": 10.41}, "bulk_modulus_GPa": {"HSE06": 212, "DD-r²SCAN": 220, "r²SCAN": 210}, "elastic_constants_in_HSE06_GPa": {"C11": 406, "C12": 140, "C13": 110, "C33": 381, "C44": 123, "C66": 133}, "band_gap_eV": {"HSE06": 5.62, "DD-r²SCAN": 6.79, "r²SCAN": 4.91}, "gap_under_pressure_meV_per_GPa": {"HSE06": 43.7, "DD-r²SCAN": 43.8, "r²SCAN": 42.1, "G₀W₀": 47.5}, "dipole_to_add_per_unit_charge_for_the_conduction_band_in_HSE06_eV": [12.2, 12.2, 4.4, 0.0, 0.0, 0.0]}, "states": [{"charge": 0, "net_spin_μB": 3, "structure_in_HSE06": {"point_group_within_0.04_Å": "m", "in_words": "One Mg has 4 N at 1.99 to 2.08 Å, and lies on a site of Al, which in the perfect crystal has 4 neighbours at a mean 1.89 Å. One Li has 4 N at 1.97 to 2.12 Å, and lies on a site of Al, which in the perfect crystal has 4 neighbours at a mean 1.89 Å. The largest moments, in μB, are 0.67 on N, 0.66 on N, 0.66 on N and 0.18 on N.", "nearest_atoms_Å": ["Li 0.76 0.44 1.22", "Mg -0.76 -0.44 -1.22", "N -0.92 -0.53 0.86", "N 0.90 0.52 -1.76", "N -0.78 -2.37 -1.76", "N -2.44 0.51 -1.76", "N 0.77 0.45 3.25", "N 2.54 -0.57 0.67", "N 0.77 2.48 0.67"]}, "Bader_charges_and_volumes_in_HSE06": "Mg +1.68 e and 4.9 Å³; Li +0.88 e and 3.1 Å³; the perfect host's Al +2.48 e and 3.7 Å³; the perfect host's N -2.48 e and 17.0 Å³", "elastic_dipole_eV": {"HSE06": [14.6, 14.5, 8.6, -0.8, -1.4, 0.1], "DD-r²SCAN": [15.1, 15.0, 9.3, -0.8, -1.4, 0.0], "r²SCAN": [14.1, 13.9, 7.5, -0.6, -1.1, 0.2]}, "relaxation_volume_Å3": {"HSE06": 9.3, "DD-r²SCAN": 9.4, "r²SCAN": 8.8}, "slopes_of_the_formation_energy": {"meV_per_%_of_biaxial_strain": {"(0 0 1)": {"HSE06": -242, "DD-r²SCAN": -248, "r²SCAN": -238}}, "meV_per_%_of_strain_under_uniaxial_stress": {"[1 0 0], [1 1 0]": {"HSE06": -86, "DD-r²SCAN": -89, "r²SCAN": -86}, "[0 1 0]": {"HSE06": -85, "DD-r²SCAN": -88, "r²SCAN": -82}}}}, {"charge": -1, "net_spin_μB": 2, "structure_in_HSE06": {"point_group_within_0.04_Å": "m", "in_words": "One Li has 2 N at 1.92 Å and 2 N at 2.15 to 2.23 Å, and lies 0.15 Å from a site of Al, which in the perfect crystal has 4 neighbours at a mean 1.89 Å. One Mg has 4 N at 2.00 to 2.05 Å, and lies on a site of Al, which in the perfect crystal has 4 neighbours at a mean 1.89 Å. The largest moments, in μB, are 0.68 on N and 0.68 on N.", "nearest_atoms_Å": ["Mg 0.85 0.49 1.27", "Li -0.85 -0.49 -1.27", "N -0.74 -2.33 -1.77", "N -2.39 0.53 -1.77", "N 2.48 -0.51 0.69", "N 0.80 2.40 0.69", "N -0.87 -0.50 0.88", "N 0.79 0.46 3.32", "N 1.02 0.59 -1.83"]}, "Bader_charges_and_volumes_in_HSE06": "Li +0.87 e and 3.0 Å³; Mg +1.68 e and 4.9 Å³", "elastic_dipole_eV": {"HSE06": [17.0, 18.7, 2.7, -0.8, -1.4, -1.5], "DD-r²SCAN": [17.5, 19.2, 3.0, -0.8, -1.4, -1.5], "r²SCAN": [16.2, 18.2, 1.6, -0.8, -1.3, -1.7]}, "relaxation_volume_Å3": {"HSE06": 9.2, "DD-r²SCAN": 9.1, "r²SCAN": 8.7}, "relaxation_volume_with_the_Fermi_level_at_the_conduction_band_Å3": {"HSE06": 2.2, "DD-r²SCAN": 2.1, "r²SCAN": 1.9}, "slopes_of_the_formation_energy": {"meV_per_%_of_biaxial_strain": {"(0 0 1)": {"HSE06": -341, "DD-r²SCAN": -351, "r²SCAN": -335}}, "meV_per_%_of_strain_under_uniaxial_stress": {"[1 0 0], [1 1 0]": {"HSE06": -110, "DD-r²SCAN": -113, "r²SCAN": -107}, "[0 1 0]": {"HSE06": -144, "DD-r²SCAN": -147, "r²SCAN": -145}}}}, {"charge": -2, "net_spin_μB": 1, "structure_in_HSE06": {"point_group_within_0.04_Å": "m", "in_words": "One Li has 3 N at 1.96 to 1.97 Å and 1 N at 2.26 Å, and lies 0.17 Å from a site of Al, which in the perfect crystal has 4 neighbours at a mean 1.89 Å. One Mg has 4 N at 2.00 to 2.09 Å, and lies on a site of Al, which in the perfect crystal has 4 neighbours at a mean 1.89 Å. The largest moments, in μB, are 0.68 on N.", "nearest_atoms_Å": ["Mg 0.79 0.45 1.28", "Li -0.79 -0.45 -1.28", "N -0.80 -2.38 -1.71", "N 0.88 0.51 -1.70", "N -2.46 0.49 -1.71", "N 2.44 -0.54 0.74", "N -0.94 -0.54 0.97", "N 0.75 2.38 0.74", "N 0.74 0.43 3.37"]}, "Bader_charges_and_volumes_in_HSE06": "Li +0.87 e and 2.9 Å³; Mg +1.69 e and 4.9 Å³", "elastic_dipole_eV": {"HSE06": [22.0, 22.1, -5.2, -0.6, -1.1, -0.1], "DD-r²SCAN": [22.6, 22.7, -5.3, -0.6, -1.1, -0.1], "r²SCAN": [21.6, 21.7, -6.4, -0.7, -1.2, -0.1]}, "relaxation_volume_Å3": {"HSE06": 8.9, "DD-r²SCAN": 8.8, "r²SCAN": 8.5}, "relaxation_volume_with_the_Fermi_level_at_the_conduction_band_Å3": {"HSE06": -5.1, "DD-r²SCAN": -5.2, "r²SCAN": -5.0}, "slopes_of_the_formation_energy": {"meV_per_%_of_biaxial_strain": {"(0 0 1)": {"HSE06": -470, "DD-r²SCAN": -483, "r²SCAN": -468}}, "meV_per_%_of_strain_under_uniaxial_stress": {"[1 0 0], [1 1 0]": {"HSE06": -166, "DD-r²SCAN": -171, "r²SCAN": -166}, "[0 1 0]": {"HSE06": -169, "DD-r²SCAN": -174, "r²SCAN": -169}}}}], "levels": [{"transition": "(0/-1)", "notes": ["These charges' lowest forms are different centres, on unlike sites, along unlike axes or with their parts exchanged. So this level and its shifts hold only if the defect can move from one to the other."], "above_the_valence_band_eV": {"HSE06": 0.92, "DD-r²SCAN": 1.44, "r²SCAN": 0.51}, "growth_of_its_distance_from_the_valence_band_meV_per_GPa": {"HSE06": -1, "DD-r²SCAN": -1, "r²SCAN": -1}, "growth_of_its_distance_from_the_conduction_band_meV_per_GPa": {"HSE06": 44, "DD-r²SCAN": 45, "r²SCAN": 43}}, {"transition": "(-1/-2)", "above_the_valence_band_eV": {"HSE06": 1.59, "DD-r²SCAN": 2.14, "r²SCAN": 1.14}, "growth_of_its_distance_from_the_valence_band_meV_per_GPa": {"HSE06": -2, "DD-r²SCAN": -2, "r²SCAN": -1}, "growth_of_its_distance_from_the_conduction_band_meV_per_GPa": {"HSE06": 46, "DD-r²SCAN": 46, "r²SCAN": 43}}], "agreement_of_the_methods": "Each of the defect's volumes and slopes has 3 methods. Of the 16 that aren't close to zero, they agree on every sign, and their range is a median 5% of the largest size.", "series_in_HSE06": {"hydrostatic_pressure": {"volume_change_%": [-1.5, 0.0, 1.5], "pressure_GPa": [3.27, 0.0, -3.08], "band_gap_eV": [5.761, 5.623, 5.485], "charge_0": {"change_in_formation_energy_meV": [181, 0, -188], "mean_distance_from_Mg_to_its_4_nearest_N_Å": [2.01, 2.023, 2.035], "mean_distance_from_Li_to_its_4_nearest_N_Å": [2.036, 2.057, 2.078]}, "charge_-1": {"change_in_formation_energy_meV": [178, 0, -186], "mean_distance_from_Li_to_its_2_nearest_N_Å": [1.904, 1.916, 1.927], "mean_distance_from_Mg_to_its_4_nearest_N_Å": [2.008, 2.02, 2.032]}, "charge_-2": {"change_in_formation_energy_meV": [170, 0, -180], "mean_distance_from_Li_to_its_3_nearest_N_Å": [1.953, 1.969, 1.985], "mean_distance_from_Mg_to_its_4_nearest_N_Å": [2.014, 2.026, 2.037]}, "(0/-1)_between_different_centres_above_the_valence_band_eV": [0.914, 0.917, 0.919], "(-1/-2)_above_the_valence_band_eV": [1.58, 1.588, 1.594]}, "biaxial_strain_on_(0 0 1)": {"strain_%": [-2.0, -1.0, 0.0, 1.0, 2.0], "stress_GPa": [-10.51, -5.05, 0.0, 4.65, 8.92], "volume_change_per_unit_strain": 1.42, "band_gap_eV": [6.014, 5.84, 5.623, 5.405, 5.189], "rise_of_the_valence_top_beyond_its_mean_slope_meV": [28, -2, 0, -4, -15], "charge_0": {"change_in_formation_energy_meV": [418, 226, 0, -255, -535], "mean_distance_from_Mg_to_its_4_nearest_N_Å": [1.998, 2.01, 2.023, 2.036, 2.05], "mean_distance_from_Li_to_its_4_nearest_N_Å": [2.01, 2.033, 2.057, 2.082, 2.108]}, "charge_-1": {"change_in_formation_energy_meV": [606, 332, 0, -348, -708], "mean_distance_from_Li_to_its_2_nearest_N_Å": [1.889, 1.901, 1.916, 1.93, 1.946], "mean_distance_from_Mg_to_its_4_nearest_N_Å": [1.992, 2.006, 2.02, 2.035, 2.051]}, "charge_-2": {"change_in_formation_energy_meV": [850, 467, 0, -470, -940], "mean_distance_from_Li_to_its_3_nearest_N_Å": [1.924, 1.946, 1.969, 1.994, 2.02], "mean_distance_from_Mg_to_its_4_nearest_N_Å": [1.996, 2.011, 2.026, 2.042, 2.058]}, "(0/-1)_between_different_centres_above_the_valence_band_eV": [1.105, 1.023, 0.917, 0.824, 0.743], "(-1/-2)_above_the_valence_band_eV": [1.832, 1.722, 1.588, 1.466, 1.357]}, "uniaxial_stress_along_[1 0 0]_unless_another_is_named": {"strain_%": [-1.0, 0.0, 1.0], "stress_GPa": [-3.53, 0.0, 3.35], "volume_change_per_unit_strain": 0.51, "band_gap_eV": [5.698, 5.623, 5.544], "charge_0": {"direction": ["[0 1 0]", null, "[1 0 0]"], "change_in_formation_energy_meV": [77, 0, -93], "mean_distance_from_Mg_to_its_4_nearest_N_Å": [2.018, 2.023, 2.027], "mean_distance_from_Li_to_its_4_nearest_N_Å": [2.048, 2.057, 2.066]}, "charge_-1": {"direction": ["[1 0 0]", null, "[0 1 0]"], "change_in_formation_energy_meV": [102, 0, -147], "mean_distance_from_Li_to_its_2_nearest_N_Å": [1.913, 1.916, 1.924], "mean_distance_from_Mg_to_its_4_nearest_N_Å": [2.015, 2.02, 2.026]}, "charge_-2": {"direction": ["[1 0 0]", null, "[0 1 0]"], "change_in_formation_energy_meV": [162, 0, -171], "mean_distance_from_Li_to_its_3_nearest_N_Å": [1.961, 1.969, 1.978], "mean_distance_from_Mg_to_its_4_nearest_N_Å": [2.021, 2.026, 2.031]}, "(0/-1)_between_different_centres_above_the_valence_band_eV": [0.942, 0.917, 0.863], "(-1/-2)_above_the_valence_band_eV": [1.648, 1.588, 1.563]}}, "run_times": ["HSE06 relaxation and search for lower states of the perfect supercell, in the DFT code (300 atoms): 30 s on one H100.", "HSE06 relaxation and search for lower states, in the DFT code, 3 runs (300 atoms): 38 to 48 s each on one H100.", "HSE06 relaxations and searches for lower states under strain of the perfect supercell, in the DFT code, 4 runs (300 atoms): 50 to 97 s each on one H200.", "HSE06 relaxations and searches for lower states under strain, in the DFT code, 3 runs (300 atoms): 212 to 242 s each on one H100.", "DD-r²SCAN relaxation and search for lower states of the perfect supercell, in the DFT code (300 atoms): 43 s on one H200.", "DD-r²SCAN relaxation and search for lower states, in the DFT code, 3 runs (300 atoms): 45 to 70 s each on one H100.", "r²SCAN relaxation and search for lower states of the perfect supercell, in the DFT code (300 atoms): 66 s on 16 vCPUs (AMD EPYC).", "r²SCAN relaxation and search for lower states, in the DFT code, 3 runs (300 atoms): 204 to 378 s each on 16 vCPUs (AMD EPYC 9755)."]}